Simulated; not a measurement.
{"formula": "K2LuIO6", "space_group": "Fm-3m", "property": "band gap", "method": {"name": "HSE06, without phonons or spin–orbit coupling, but for the values that name the coupling", "program": "dft", "known_error": "In our tests on crystals other than halides to which it gave 4 to 6 eV, HSE06 missed 14 measured band gaps by 0.4 eV on average, nearly always too narrow, and 28 edges of absorption by as much, either way."}, "notes": ["The change that spin–orbit coupling makes to the gap is from HSE06 made self-consistent with it."], "values": {"band_gap_eV": 4.01, "gap_type": "direct", "valence_top_at": "Γ", "conduction_bottom_at": "Γ", "least_direct_gap_eV": 4.01, "band_gap_with_spin_orbit_eV": 4.02, "least_direct_gap_with_spin_orbit_eV": 4.02}, "structure": {"cell": {"a": 8.143}, "sites": [["K", "8c", 0.25, 0.25, 0.25], ["Lu", "4a", 0, 0, 0], ["I", "4b", 0.5, 0.5, 0.5], ["O", "24e", 0.2693, 0, 0]], "relaxed_in": "r²SCAN", "starting_structure": "a guess, made by putting other elements into another crystal's structure, and relaxing or resizing it with learned potentials"}, "ground_state": {"method": "r²SCAN", "program": "dft", "energy_above_hull_meV_per_atom": 0, "band_gap_eV": 2.86, "band_gap_with_spin_orbit_eV": 2.87, "magnetic_order": "none"}, "run_times": {"this_property": ["HSE06 single point with band energies (10 atoms, 4×4×4 k-mesh, bands at 1 k-point): 18 s on 16 vCPUs (Intel Xeon).", "HSE06 single point (10 atoms, 3×3×3 k-mesh): 9 s on 16 vCPUs (Intel Xeon).", "HSE06+SOC single point (10 atoms, 3×3×3 k-mesh): 18 s on 16 vCPUs (AMD EPYC).", "Together these used 12 vCPU-minutes."]}}